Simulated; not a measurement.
{"formula": "BaHgSiSe4", "space_group": "Ama2", "property": "orbital make-up of the electronic states", "method": {"name": "r²SCAN+rVV10, with Löwdin's projections of the states", "program": "our DFT code", "known_error": "In our tests on 61 crystals, our DFT code and VASP agreed within 0.05 eV on a centre and 1 point on a share nine times in ten, but another choice of orbitals often changes a share by 10 to 60% of itself, and typically moves a centre by 0.1 eV, or by 0.3 for an early metal's d and 0.7 for a metal's p."}, "notes": ["Our DFT code projects the states on free atoms' orbitals, made orthogonal by Löwdin's method, and our own script averages over energy, so counts and shares are approximate.", "A shell's centre is the mean energy of the middle 80% of its filled states, over all its element's atoms, and its marks are the means around their 10% and 90% points. Its count includes its share of the bonds, so a formally empty shell has one too.", "Energies are from the valence-band top, and states are counted down to −17 eV. A shell may have gaps between its marks, so its centre is a mean and needn't be a level. Weight in a distant band can pull a mark far out, and the centre too.", "The shares of the highest filled and the lowest empty state are means over any states that are degenerate with them. Those within 0.3 eV can differ, since a flatter band nearby can outweigh that state.", "The empty d shell of Ba is projected on for the shares, and not for the counts.", "The d shell of Ba is wide enough to take in part of the neighbours' states, so its weight in the filled states can be too high.", "These states are calculated without spin–orbit coupling, which would split Ba 5p, Hg 5d and Se 4p.", "The remaining notes are on the crystal's structure and ground state.", "The gap in r²SCAN+rVV10 is typically 20 to 30% too narrow, by our tests."], "caution": "Some of these results are doubtful; see the notes after them.", "structure": {"cell": {"a": 11.198, "b": 10.959, "c": 6.669}, "sites": [["Ba", "4a", 0, 0, 0], ["Hg", "4b", 0.25, 0.171, 0.4292], ["Si", "4b", 0.25, 0.2842, 0.9775], ["Se", "4b", 0.25, 0.1045, 0.796], ["Se", "4b", 0.25, 0.4355, 0.75], ["Se", "8c", 0.0857, 0.2764, 0.1812]], "relaxed_in": "r²SCAN+rVV10", "starting_structure": "a guess, made by putting other elements into another crystal's structure, and relaxing or resizing it with learned potentials"}, "values": {"filled_shells": {"Ba 5p": {"electrons_per_atom": 6.0, "centre_eV": -12.4, "lower_mark_eV": -13.1, "upper_mark_eV": -11.9}, "Hg 5d": {"electrons_per_atom": 10.0, "centre_eV": -6.37, "lower_mark_eV": -6.8, "upper_mark_eV": -5.4}, "Si 3p": {"electrons_per_atom": 2.3, "centre_eV": null, "lower_mark_eV": null, "upper_mark_eV": -2.8}, "Se 4p": {"electrons_per_atom": 4.8, "centre_eV": -2.09, "lower_mark_eV": -5.3, "upper_mark_eV": -0.6}}, "shares_within_0.3_eV_of_the_valence_band_top_percent": {"Se 4p": 89, "Hg 5d": 5, "Ba 5d": 2, "Si 3p": 1, "the rest": 3}, "shares_within_0.3_eV_of_the_conduction_band_bottom_percent": {"Se 4p": 33, "Ba 5d": 10, "Si 3p": 4, "Hg 5d": 1, "the rest": 52}, "shares_of_the_highest_filled_state_percent": {"Se 4p": 91, "Hg 5d": 5, "Ba 5d": 1, "Si 3p": 1, "the rest": 2}, "shares_of_the_lowest_empty_state_percent": {"Se 4p": 28, "Ba 5d": 25, "the rest": 46}}, "ground_state": {"method": "r²SCAN+rVV10", "program": "our DFT code", "energy_above_hull_meV_per_atom": 0, "magnetic_order": "none"}, "notes_on_the_results": {"notes": ["Part of Si 3p lies far down, among the s bands, which pull its lower mark down to −12.9 eV, and can pull its centre too, which comes out at −6.04 eV, so neither is given as a value.", "The highest energy at which Ba 5p holds most of the states is −11.68 eV, and the next band begins 4.30 eV above that.", "The rest of the states lies in shells that aren't named, such as most elements' outer s, or in no orbital, as between the atoms. At the conduction-band bottom it is so large that the named shells are a poor description. Most metals' empty p shells aren't projected on, so their neighbours' counts and shares take in part of that weight."]}, "run_times": {"this_property": ["Our DFT code, r²SCAN+rVV10 single point with density of states, 2 runs (14 atoms, 75 k-points, 500-point k-mesh for the density of states): 76 to 92 s each on 16 vCPUs (Intel Xeon).", "Of these, the runs added for the analysis of the shells (methods run: r²SCAN+rVV10) used 20 vCPU-minutes.", "Of these, the runs added for the analysis of the band edges (methods run: r²SCAN+rVV10) used 25 vCPU-minutes.", "A calculation may also rest on runs that weren't added for it."]}}